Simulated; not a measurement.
{"material": "Pbam PbZrO₃(011) on P2₁/c Pb₂O₃(10-2)", "family": "junctions of semiconductors and insulators", "design": {"substrate": "Pb2O3", "film": "PbZrO3", "fit": 1}, "method": "One abrupt interface between two stoichiometric slabs in vacuum, at 0 K, with the film strained to the substrate. Indices are on the axes of each space group's standard setting. Each crystal was relaxed beforehand in r²SCAN+rVV10 in VASP. The learned potential PET-MAD ranked its faces and endings, and with D3 chose the arrangement, and but for magnetic metals and some other magnets set the film's thinning and inner displacements and each slab's far face, which DFT holds as they are. r²SCAN+rVV10 in our DFT code (PAW, 480 eV, dipole correction) relaxed up to 6 Å on each side of the interface, and the same atoms of each slab alone, for up to three pairs of endings. The values are those of the pair with the highest work of separation less the cost of its two cuts, which is the potential's less what the bare slabs gain in DFT. Band edges are those of the unstrained bulk crystals in HSE06, plus any spin–orbit shift from r²SCAN in VASP, lined up by the atoms' potentials in each slab's middle, and followed to the interface along any field there.", "check_against_measurements": {"summary": "The valence offsets were compared with published measurements on 103 pairs, whatever face was measured, and the conduction offsets on 40, many of them derived from measured gaps. They were 0.91 and 0.93 eV off (root mean square). Half of the valence offsets were within 0.38 eV, but 19 missed by over 1 eV, and the worst by 3.9 eV. Sorted afterwards, those with a face that is said to be made neutral by a partly filled plane, or with a warning of a field, did no better than predicting no change, and those with a gap of over 6 eV were about 1.2 eV off. The work and the dipole are unchecked. About a fifth of the library was added after this comparison: most of its magnets, ordered alloys and semimetals, every crystal of over 24 atoms, and those with Pr, Nd or a noble gas.", "properties": {"valence offset": {"bar": "missed, with a mean error in a change of 0.92 eV, against a bar of 0.35 and 1.76 for predicting no change", "least_change_taken_as_resolved": "0.95 eV"}, "conduction offset": {"bar": "missed, with a mean error in a change of 0.70 eV, against a bar of 0.35 and 1.42 for predicting no change", "least_change_taken_as_resolved": "0.95 eV"}}}, "warnings": ["Only those faces of PbZrO₃ that have small cells were tried, so it may have one of lower energy.", "Nothing tests how far the two crystals would react in time, or whether this interface could be grown. Other faces, endings or oxygen contents can give very different values."], "caution": "Some of these results are doubtful; see the notes after them.", "substrate": {"formula": "Pb2O3", "space_group": "P2_1/c", "lattice_lengths_A": [7.562, 5.659, 7.824], "face": "(10-2)", "cells_in_the_ending": 1, "outer_planes_before_relaxing": "Pb₂O₂, Pb₂O₄ at 0.8 Å, Pb₂O₄ at 1.9 Å, Pb₂O₂ at 2.6 Å", "on_the_relaxed_bare_face": "each element's outermost atom lies at a depth of 0.0 Å for O and 0.0 Å for Pb", "hse06_gap_eV": 1.99, "r2scan_rvv10_gap_without_spin_orbit_coupling_eV": 1.41, "spin_orbit_coupling_included": true, "bare_ionisation_energy_eV": 6.11, "bare_electron_affinity_eV": 4.12}, "film": {"formula": "PbZrO3", "space_group": "Pbam", "lattice_lengths_A": [5.88, 11.804, 8.193], "face": "(011)", "cells_in_the_ending": 1, "outer_planes_before_relaxing": "O, O at 0.4 Å, Pb₂Zr₂O at 1.1 Å, O at 1.4 Å (the cut goes through a plane of O₂, and leaves it partly filled, with O)", "on_the_relaxed_bare_face": "each element's outermost atom lies at a depth of 0.0 Å for O, 0.7 Å for Pb and 1.5 Å for Zr", "note": "The lattice lengths are the unstrained crystal's, and the bare levels the strained film's.", "hse06_gap_eV": 3.53, "r2scan_rvv10_gap_without_spin_orbit_coupling_eV": 3.12, "spin_orbit_coupling_included": true, "bare_ionisation_energy_eV": 6.48, "bare_electron_affinity_eV": 2.95}, "fit": "1 cell of PbZrO₃(011) on 1 of Pb₂O₃(10-2), with [100] along [010], in 79.5 Å² and 240 atoms; the film is strained by −2.2% and −3.8% in the plane and +2.6% along its normal", "values": {"valence_offset_eV": 0.06, "conduction_offset_eV": 1.6, "work_of_separation_J_per_m2": 1.15, "shortest_distance_across_A": 2.18, "interface_dipole_eV": 0.43, "alignment": "between types I and II, as the two valence edges are nearly level"}, "standard_errors": {}, "definitions": {"valence_offset_eV": "The film's valence edge less the substrate's.", "conduction_offset_eV": "The film's conduction edge less the substrate's.", "work_of_separation_J_per_m2": "The energy to part the interface into two relaxed slabs, with the film still strained.", "shortest_distance_across_A": "The shortest distance between an atom of the substrate and one of the film.", "interface_dipole_eV": "How far joining raises the film's levels against the substrate's, from where a common vacuum level puts them."}, "search": ["the learned potential PET-MAD, with D3's dispersion, relaxed 32 placings, and has a work of separation of 1.18 J/m² for this one", "Pb₂O₃ ends, before relaxing and in one cell of its face, in Pb₂O₂, Pb₂O₄ at 0.8 Å, Pb₂O₄ at 1.9 Å, Pb₂O₂ at 2.6 Å", "PbZrO₃ ends, before relaxing and in one cell of its face, in O, O at 0.4 Å, Pb₂Zr₂O at 1.1 Å, O at 1.4 Å (the cut goes through a plane of O₂, and leaves it partly filled, with O)"], "other_endings": [], "bonding": "shortest distance across 2.18 Å (Zr–O, the film's atom first); contacts within 1.17 times their covalent radii and 0.7 Å of both atoms' shortest: Zr–O 2.5 per nm² at 2.18–2.24 Å, O–Pb 5.0 per nm² at 2.21–2.46 Å", "structure": {"cell_A": [[5.659, 0.0, 0.0], [0.0, 14.047, 0.0], [0.0, 0.0, 57.6]], "symbols": "O O Pb Pb O O Pb Pb O O O O Pb Pb O O Pb Pb O O O O Pb Pb O O Pb Pb O O O O Pb Pb O O Pb Pb O O O O Pb Pb O O Pb Pb O O O O Pb Pb O O Pb Pb O O O O Pb Pb O O Pb Pb O O O O Pb Pb O O Pb Pb O O O O Pb Pb O O Pb Pb O O O O Pb Pb O O Pb Pb O O O O Pb Pb O O Pb Pb O O O O Pb Pb O O Pb Pb O O O O O Pb Zr Zr Pb O O O O O O Pb Zr Zr Pb O O O O O O Pb Zr Zr Pb O O O O O O Pb Zr Zr Pb O O O O O O Pb Zr Zr Pb O O O O O O Pb Zr Zr Pb O O O O O O Pb Zr Zr Pb O O O O O O Pb Zr Zr Pb O O O O O O Pb Zr Zr Pb O O O O O O Pb Zr Zr Pb O O O O O O Pb Zr Zr Pb O O O O O O Pb Zr Zr Pb O O O", "substrate_atoms": 120, "positions_from_the_learned_potential_A": [[2.27, 9.86, 6.72], [0.56, 2.83, 6.72], [1.36, 12.48, 6.73], [1.47, 5.46, 6.73], [3.52, 12.43, 7.37], [4.97, 5.41, 7.37], [4.4, 3.39, 7.61], [4.09, 10.41, 7.61], [5.06, 8.5, 7.62], [3.43, 1.47, 7.62], [0.34, 11.11, 8.34], [2.49, 4.09, 8.34], [1.53, 2.01, 8.48], [1.3, 9.03, 8.48], [2.02, 7.03, 8.39], [0.81, 0.0, 8.39], [4.2, 6.82, 9.09], [4.28, 13.84, 9.08], [3.08, 9.96, 9.46], [5.4, 2.93, 9.46], [2.45, 1.87, 10.5], [0.38, 8.89, 10.5], [1.36, 5.01, 10.7], [1.46, 12.04, 10.7], [3.56, 4.78, 11.31], [4.93, 11.81, 11.31], [4.22, 9.82, 11.34], [4.27, 2.8, 11.34], [5.16, 0.82, 11.56], [3.32, 7.84, 11.56], [0.52, 3.42, 12.25], [2.31, 10.44, 12.25], [1.44, 8.44, 12.46], [1.39, 1.42, 12.46], [2.11, 13.48, 12.53], [0.72, 6.46, 12.53], [4.3, 13.27, 13.15], [4.19, 6.24, 13.15], [3.21, 2.41, 13.24], [5.28, 9.43, 13.24], [2.45, 8.33, 14.42], [0.38, 1.31, 14.42], [1.36, 11.52, 14.51], [1.47, 4.49, 14.51], [3.55, 11.3, 15.13], [4.94, 4.28, 15.13], [4.22, 2.29, 15.21], [4.27, 9.32, 15.21], [5.14, 7.32, 15.41], [3.35, 0.29, 15.41], [0.52, 9.91, 16.13], [2.31, 2.89, 16.13], [1.44, 0.89, 16.33], [1.39, 7.91, 16.33], [2.11, 5.93, 16.4], [0.72, 12.95, 16.4], [4.3, 5.71, 17.03], [4.19, 12.74, 17.03], [3.21, 8.9, 17.12], [5.28, 1.88, 17.12], [2.45, 0.78, 18.3], [0.38, 7.8, 18.3], [1.36, 3.96, 18.39], [1.47, 10.99, 18.39], [3.55, 3.75, 19.01], [4.94, 10.77, 19.01], [4.22, 8.79, 19.08], [4.27, 1.76, 19.08], [5.14, 13.81, 19.29], [3.35, 6.79, 19.29], [0.52, 2.36, 20.0], [2.31, 9.38, 20.0], [1.44, 7.38, 20.21], [1.39, 0.36, 20.21], [2.11, 12.42, 20.28], [0.72, 5.4, 20.28], [4.3, 12.2, 20.9], [4.19, 5.18, 20.9], [3.21, 1.35, 20.99], [5.28, 8.37, 20.99], [2.45, 7.27, 22.17], [0.38, 0.25, 22.17], [1.36, 10.46, 22.26], [1.47, 3.43, 22.26], [3.55, 10.24, 22.89], [4.94, 3.22, 22.89], [4.22, 1.23, 22.96], [4.27, 8.26, 22.96], [5.14, 6.26, 23.16], [3.35, 13.28, 23.16], [0.51, 8.86, 23.99], [2.32, 1.83, 23.97], [1.42, 13.86, 24.07], [1.41, 6.83, 24.05], [2.15, 4.86, 24.08], [0.71, 11.87, 24.1], [4.32, 4.61, 24.73], [4.17, 11.69, 24.74], [3.17, 7.9, 24.91], [5.3, 0.82, 24.9], [2.57, 13.59, 25.94], [0.31, 6.65, 25.94], [1.49, 2.81, 26.14], [1.33, 9.84, 26.05], [3.57, 2.57, 26.88], [4.96, 9.58, 27.0], [4.18, 7.64, 26.9], [4.31, 0.61, 26.94], [5.3, 12.63, 26.9], [3.2, 5.65, 26.87], [0.61, 1.24, 27.66], [2.24, 8.31, 27.71], [1.39, 6.24, 27.78], [1.46, 13.18, 27.77], [1.99, 11.29, 28.98], [1.02, 4.3, 28.79], [4.39, 11.08, 28.89], [4.22, 4.33, 28.74], [3.2, 13.9, 28.67], [5.18, 6.69, 28.62], [4.89, 6.62, 50.88], [3.76, 13.45, 50.69], [1.65, 11.39, 49.46], [4.86, 4.53, 50.19], [4.4, 0.68, 49.34], [4.38, 7.63, 49.31], [3.41, 11.36, 50.68], [1.18, 4.46, 49.21], [0.47, 1.58, 49.31], [3.2, 2.04, 48.66], [5.6, 8.88, 48.44], [2.64, 8.5, 49.0], [4.21, 6.02, 48.13], [1.52, 13.32, 47.86], [1.47, 2.87, 47.99], [1.58, 9.98, 47.97], [1.63, 6.28, 47.71], [4.74, 13.6, 47.73], [3.38, 10.85, 47.26], [0.6, 11.46, 46.83], [5.48, 3.64, 46.84], [2.58, 4.12, 46.69], [1.22, 1.37, 46.36], [4.16, 8.85, 46.07], [4.34, 5.17, 46.14], [4.4, 12.19, 46.18], [4.5, 1.72, 46.05], [1.7, 8.98, 45.99], [2.97, 6.6, 45.58], [0.18, 6.4, 45.48], [2.86, 13.24, 45.29], [0.02, 13.2, 44.81], [4.47, 10.75, 44.66], [1.68, 4.05, 44.46], [1.51, 7.58, 44.44], [1.55, 0.55, 44.43], [1.35, 11.11, 44.4], [4.09, 4.37, 44.22], [5.56, 1.77, 43.91], [2.73, 2.03, 43.69], [3.16, 8.46, 43.46], [0.33, 8.71, 43.23], [1.8, 6.1, 42.93], [4.55, 13.42, 42.75], [4.34, 9.93, 42.71], [4.38, 2.9, 42.7], [4.21, 6.43, 42.69], [1.42, 13.77, 42.49], [0.13, 11.36, 42.22], [2.95, 11.23, 42.0], [0.12, 3.99, 41.69], [2.96, 3.86, 41.48], [4.24, 1.44, 41.2], [1.38, 8.79, 41.0], [1.55, 12.32, 40.99], [1.51, 5.29, 40.98], [1.72, 1.8, 40.95], [4.64, 9.12, 40.76], [3.15, 6.52, 40.46], [0.32, 6.76, 40.24], [5.56, 13.2, 40.01], [2.74, 13.44, 39.78], [1.25, 10.85, 39.47], [4.17, 4.11, 39.29], [4.38, 0.62, 39.26], [4.34, 7.64, 39.25], [4.51, 11.17, 39.24], [1.64, 4.47, 39.03], [2.92, 2.05, 38.76], [0.1, 1.94, 38.55], [2.94, 8.73, 38.24], [0.11, 8.6, 38.02], [4.47, 6.18, 37.75], [1.68, 13.53, 37.55], [1.51, 3.01, 37.53], [1.55, 10.03, 37.53], [1.35, 6.54, 37.49], [4.09, 13.85, 37.31], [5.56, 11.25, 37.01], [2.73, 11.51, 36.79], [3.16, 3.89, 36.55], [0.33, 4.14, 36.32], [1.8, 1.54, 36.02], [4.55, 8.86, 35.84], [4.34, 5.36, 35.81], [4.38, 12.38, 35.8], [4.21, 1.86, 35.78], [1.43, 9.22, 35.6], [0.2, 6.78, 35.42], [3.01, 6.72, 35.02], [0.24, 13.43, 34.9], [3.1, 13.48, 34.59], [4.23, 10.96, 34.3], [1.43, 4.12, 34.15], [1.5, 7.73, 34.02], [1.54, 0.69, 34.06], [1.74, 11.12, 34.18], [4.61, 4.65, 33.86], [3.13, 2.05, 33.68], [0.27, 2.23, 33.47], [5.36, 8.55, 33.37], [2.57, 9.09, 32.97], [1.12, 6.36, 32.46], [4.27, 13.73, 32.37], [4.36, 10.0, 32.33], [4.3, 3.05, 32.35], [4.35, 6.51, 32.4], [1.83, 13.93, 32.12], [3.42, 11.74, 31.56], [0.44, 11.05, 31.84], [2.47, 3.81, 31.67], [5.09, 4.61, 31.13], [4.65, 1.76, 30.92], [1.89, 8.72, 30.08], [1.6, 12.25, 30.86], [1.35, 5.1, 30.78], [1.1, 1.58, 30.05], [4.04, 9.2, 30.5], [2.43, 6.48, 29.81], [0.43, 13.46, 29.74]], "relaxed_positions_A": [[2.27, 9.86, 6.72], [0.56, 2.83, 6.72], [1.36, 12.48, 6.73], [1.47, 5.46, 6.73], [3.52, 12.43, 7.37], [4.97, 5.41, 7.37], [4.4, 3.39, 7.61], [4.09, 10.41, 7.61], [5.06, 8.5, 7.62], [3.43, 1.47, 7.62], [0.34, 11.11, 8.34], [2.49, 4.09, 8.34], [1.53, 2.01, 8.48], [1.3, 9.03, 8.48], [2.02, 7.03, 8.39], [0.81, 0.0, 8.39], [4.2, 6.82, 9.09], [4.28, 13.84, 9.08], [3.08, 9.96, 9.46], [5.4, 2.93, 9.46], [2.45, 1.87, 10.5], [0.38, 8.89, 10.5], [1.36, 5.01, 10.7], [1.46, 12.04, 10.7], [3.56, 4.78, 11.31], [4.93, 11.81, 11.31], [4.22, 9.82, 11.34], [4.27, 2.8, 11.34], [5.16, 0.82, 11.56], [3.32, 7.84, 11.56], [0.52, 3.42, 12.25], [2.31, 10.44, 12.25], [1.44, 8.44, 12.46], [1.39, 1.42, 12.46], [2.11, 13.48, 12.53], [0.72, 6.46, 12.53], [4.3, 13.27, 13.15], [4.19, 6.24, 13.15], [3.21, 2.41, 13.24], [5.28, 9.43, 13.24], [2.45, 8.33, 14.42], [0.38, 1.31, 14.42], [1.36, 11.52, 14.51], [1.47, 4.49, 14.51], [3.55, 11.3, 15.13], [4.94, 4.28, 15.13], [4.22, 2.29, 15.21], [4.27, 9.32, 15.21], [5.14, 7.32, 15.41], [3.35, 0.29, 15.41], [0.52, 9.91, 16.13], [2.31, 2.89, 16.13], [1.44, 0.89, 16.33], [1.39, 7.91, 16.33], [2.11, 5.93, 16.4], [0.72, 12.95, 16.4], [4.3, 5.71, 17.03], [4.19, 12.74, 17.03], [3.21, 8.9, 17.12], [5.28, 1.88, 17.12], [2.45, 0.78, 18.3], [0.38, 7.8, 18.3], [1.36, 3.96, 18.39], [1.47, 10.99, 18.39], [3.55, 3.75, 19.01], [4.94, 10.77, 19.01], [4.22, 8.79, 19.08], [4.27, 1.76, 19.08], [5.14, 13.81, 19.29], [3.35, 6.79, 19.29], [0.52, 2.36, 20.0], [2.31, 9.38, 20.0], [1.44, 7.38, 20.21], [1.39, 0.36, 20.21], [2.11, 12.42, 20.28], [0.72, 5.4, 20.28], [4.3, 12.2, 20.9], [4.19, 5.18, 20.9], [3.21, 1.35, 20.99], [5.28, 8.37, 20.99], [2.45, 7.27, 22.17], [0.38, 0.25, 22.17], [1.36, 10.46, 22.26], [1.47, 3.43, 22.26], [3.55, 10.24, 22.89], [4.94, 3.22, 22.89], [4.22, 1.23, 22.96], [4.27, 8.26, 22.96], [5.14, 6.26, 23.16], [3.35, 13.28, 23.16], [0.52, 8.86, 23.98], [2.31, 1.84, 23.94], [1.42, 13.88, 24.07], [1.41, 6.83, 24.06], [2.16, 4.87, 24.05], [0.7, 11.9, 24.05], [4.31, 4.61, 24.75], [4.18, 11.7, 24.75], [3.18, 7.92, 24.88], [5.29, 0.83, 24.87], [2.58, 13.56, 25.91], [0.3, 6.63, 25.93], [1.47, 2.87, 26.24], [1.35, 9.87, 26.09], [3.57, 2.56, 26.83], [4.96, 9.58, 26.96], [4.17, 7.66, 26.89], [4.32, 0.61, 26.92], [5.32, 12.66, 26.83], [3.19, 5.69, 26.82], [0.63, 1.25, 27.63], [2.22, 8.32, 27.66], [1.39, 6.27, 27.76], [1.47, 13.19, 27.75], [1.99, 11.31, 28.92], [1.01, 4.32, 28.69], [4.37, 11.12, 28.92], [4.25, 4.38, 28.76], [3.23, 13.9, 28.64], [5.16, 6.7, 28.6], [4.89, 6.6, 50.84], [3.76, 13.43, 50.65], [1.65, 11.37, 49.42], [4.86, 4.52, 50.15], [4.4, 0.66, 49.31], [4.38, 7.62, 49.28], [3.41, 11.34, 50.65], [1.18, 4.45, 49.18], [0.47, 1.56, 49.27], [3.2, 2.02, 48.63], [5.6, 8.87, 48.4], [2.64, 8.49, 48.96], [4.21, 6.01, 48.1], [1.52, 13.31, 47.82], [1.47, 2.85, 47.95], [1.58, 9.97, 47.93], [1.63, 6.26, 47.67], [4.74, 13.58, 47.69], [3.38, 10.83, 47.22], [0.61, 11.45, 46.79], [5.48, 3.62, 46.81], [2.58, 4.1, 46.66], [1.22, 1.36, 46.33], [4.16, 8.83, 46.03], [4.34, 5.15, 46.1], [4.4, 12.18, 46.15], [4.5, 1.7, 46.01], [1.7, 8.97, 45.96], [2.97, 6.58, 45.54], [0.18, 6.39, 45.45], [2.86, 13.23, 45.26], [0.02, 13.19, 44.78], [4.47, 10.74, 44.62], [1.68, 4.04, 44.42], [1.51, 7.56, 44.4], [1.55, 0.53, 44.4], [1.35, 11.09, 44.36], [4.09, 4.36, 44.18], [5.56, 1.75, 43.88], [2.73, 2.01, 43.66], [3.16, 8.44, 43.42], [0.33, 8.69, 43.19], [1.8, 6.09, 42.89], [4.55, 13.41, 42.71], [4.34, 9.92, 42.68], [4.38, 2.89, 42.67], [4.21, 6.41, 42.65], [1.42, 13.76, 42.45], [0.13, 11.35, 42.18], [2.95, 11.22, 41.97], [0.12, 3.97, 41.66], [2.96, 3.84, 41.44], [4.24, 1.43, 41.17], [1.38, 8.77, 40.97], [1.55, 12.3, 40.95], [1.51, 5.27, 40.94], [1.72, 1.78, 40.92], [4.64, 9.1, 40.73], [3.15, 6.51, 40.43], [0.32, 6.74, 40.21], [5.56, 13.19, 39.97], [2.74, 13.43, 39.74], [1.25, 10.84, 39.44], [4.17, 4.09, 39.25], [4.38, 0.61, 39.22], [4.34, 7.63, 39.22], [4.51, 11.15, 39.2], [1.64, 4.45, 39.0], [2.93, 2.03, 38.73], [0.1, 1.92, 38.51], [2.94, 8.71, 38.21], [0.11, 8.58, 37.99], [4.47, 6.17, 37.72], [1.68, 13.52, 37.52], [1.51, 2.99, 37.5], [1.55, 10.02, 37.49], [1.35, 6.53, 37.46], [4.09, 13.84, 37.28], [5.56, 11.23, 36.97], [2.73, 11.49, 36.75], [3.16, 3.87, 36.51], [0.33, 4.12, 36.29], [1.8, 1.52, 35.99], [4.55, 8.84, 35.8], [4.34, 5.35, 35.77], [4.38, 12.37, 35.76], [4.21, 1.85, 35.75], [1.43, 9.21, 35.53], [0.2, 6.76, 35.35], [3.03, 6.71, 34.9], [0.21, 13.43, 34.82], [3.06, 13.44, 34.55], [4.22, 10.95, 34.23], [1.43, 4.13, 34.15], [1.5, 7.73, 33.98], [1.54, 0.7, 34.04], [1.72, 11.14, 34.17], [4.64, 4.63, 33.81], [3.14, 2.01, 33.62], [0.29, 2.23, 33.41], [5.35, 8.53, 33.3], [2.55, 9.08, 32.87], [1.12, 6.36, 32.4], [4.26, 13.71, 32.38], [4.35, 9.99, 32.3], [4.31, 3.04, 32.32], [4.36, 6.5, 32.4], [1.81, 13.93, 32.06], [3.43, 11.73, 31.46], [0.43, 11.04, 31.8], [2.5, 3.83, 31.63], [5.12, 4.56, 31.05], [4.63, 1.71, 30.9], [1.9, 8.72, 30.12], [1.59, 12.25, 30.84], [1.37, 5.1, 30.76], [1.08, 1.56, 30.1], [4.04, 9.23, 30.43], [2.44, 6.48, 29.75], [0.42, 13.45, 29.69]], "largest_force_eV_per_A": 0.043}, "notes_on_the_results": {"warnings": ["In the slab of PbZrO₃, the elements' potentials have shifted from the bulk's by amounts that differ by 0.26 eV, and their mean places its edges.", "PbZrO₃'s bare levels, and so the dipole, are those of its partly filled plane, and may be far from a real surface's. So may the line-up, where the crystals hardly bond."]}, "run_times": ["structure search with the learned potential PET-MAD and D3 (240 atoms): 769 s on 16 vCPUs (AMD EPYC).", "r²SCAN+rVV10 potentials and edges of a bulk crystal in our DFT code, 2 runs (20 to 40 atoms): 16 to 25 s each on 16 vCPUs (Intel Xeon).", "HSE06 band edges of a bulk crystal in our DFT code, 2 runs (20 to 40 atoms): 13 to 50 s each on 60 vCPUs (AMD EPYC).", "r²SCAN+rVV10 relaxation of a slab in our DFT code, 4 runs (120 to 240 atoms): 191 to 4,193 s each on 16 vCPUs (Intel Xeon).", "r²SCAN+rVV10 single point of a slab in our DFT code, 3 runs (120 to 240 atoms): 93 to 328 s each on 16 vCPUs (AMD EPYC, Intel Xeon)."]}